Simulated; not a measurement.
{"formula": "SrBiO(BO3)", "space_group": "P2_1/c", "property": "band gap", "method": {"name": "HSE06, without phonons or spin–orbit coupling, but for the values that name the coupling", "program": "dft", "known_error": "In our tests on 56 compounds of Tl, Pb or Bi, HSE06 without spin–orbit coupling missed the measured gap by 0.5 eV on average, and was usually too wide."}, "notes": ["HSE06's band edges were sought on its k-mesh, at points where the ground state's bands lie at or near their edges, and where its own levels pointed to a narrower gap. So a place that symmetry doesn't fix is usually taken from those bands, and is only rough.", "The change that spin–orbit coupling makes to the gap is from HSE06 made self-consistent with it.", "In our tests on 16 gaps under 4 eV, HSE06 with the coupling was 0.2 eV narrower than measured on average, and it can be 1 eV narrower in an ionic crystal.", "Coordinates of k are in the reciprocal axes of the conventional cell."], "values": {"band_gap_eV": 4.65, "gap_type": "indirect", "valence_top_at": "near k = (0, 0.26, 0)", "conduction_bottom_at": "zone-boundary point k = (0.5, 0, 0)", "least_direct_gap_eV": 4.74, "least_direct_gap_at": "near k = (0, 0.22, 0)", "band_gap_with_spin_orbit_eV": 4.25, "least_direct_gap_with_spin_orbit_eV": 4.31}, "structure": {"cell": {"a": 7.743, "b": 6.599, "c": 11.046, "beta": 134.41}, "sites": [["Sr", "4e", 0.0371, 0.0314, 0.3213], ["Bi", "4e", 0.3077, 0.0168, 0.145], ["B", "4e", 0.4856, 0.2487, 0.4684], ["O", "4e", 0.0184, 0.6431, 0.5949], ["O", "4e", 0.2814, 0.2366, 0.7942], ["O", "4e", 0.2882, 0.7066, 0.4682], ["O", "4e", 0.4568, 0.1866, 0.5716]], "relaxed_in": "r²SCAN", "starting_structure": "a guess, made by putting other elements into another crystal's structure, and relaxing or resizing it with learned potentials"}, "ground_state": {"method": "r²SCAN", "program": "dft", "energy_above_hull_meV_per_atom": 0, "band_gap_eV": 3.96, "band_gap_with_spin_orbit_eV": 3.55, "magnetic_order": "none"}, "run_times": {"this_property": ["HSE06 single point with band energies, 2 runs (28 atoms): 29 s (12 k-points, bands at 4 k-points) and 68 s (3×3×3 k-mesh, bands at 9 k-points) on 16 vCPUs (AMD EPYC).", "HSE06+SOC single point with band energies (28 atoms, 12 k-points, bands at 4 k-points): 2.4 min on 32 vCPUs (AMD EPYC).", "Together these used 1.7 vCPU-hours."]}}